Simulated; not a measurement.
{"material": "amorphous As₃₇Ga₁₂Te₂₈.₁Se₂₂.₉", "family": "chalcogenide glasses", "design": {"Ge": 0, "As": 37, "Sb": 0, "Si": 0, "Ga": 12, "chalcogens": {"Te": 55, "Se": 45}}, "nominal_atomic_percent": {"As": 37, "Ga": 12, "Te": 28.05, "Se": 22.95}, "method": "One small cell of this glass, which a learned potential quenched from the melt. r²SCAN-D3 in the DFT code relaxed the atoms without spin, in a cell whose volume the potential had set, and HSE06 was run on the result. A gap lies between a cell's highest filled and lowest empty levels at Γ. The gap without tail states leaves about four orbitals per hundred atoms out of each band. The formation energy is from the elements' crystals, with no correction. The quench is many orders of magnitude faster than any real melt's, and the glass has no hydrogen or pores, so a deposited film may be denser or lighter. This composition may crystallise or unmix when it is really melted. In tests r²SCAN-D3 lowered the potential's resting cells by 20 to 75 meV/atom, so the potential's structures are approximate.", "check_against_measurements": "None of these values has been checked against measurements.", "atoms_in_the_cell": {"As": 30, "Ga": 10, "Se": 18, "Te": 22}, "shows_crystalline_order": false, "formation_energy_ev_per_atom": -0.087, "r2scan_gap_ev": 0.704, "r2scan_gap_without_tail_states_ev": 1.308, "hse06_gap_ev": 1.049, "hse06_gap_without_tail_states_ev": 1.695, "relaxation": {"converged": true, "steps": 29, "energy_change_ev": -2.431, "largest_force_left_ev_per_angstrom": 0.057}, "structure_from_the_learned_potential": {"cubic_cell_side_angstrom": 13.423, "positions_angstrom": {"As": [[4.114, 11.319, 4.641], [1.863, 7.731, 3.356], [9.944, 2.492, 9.068], [10.469, 12.155, 9.292], [2.715, 9.124, 1.457], [9.3, 9.604, 2.414], [7.172, 8.184, 7.068], [3.708, 5.947, 6.3], [6.233, 3.744, 8.148], [3.833, 10.596, 7.022], [0.692, 9.279, 0.025], [2.665, 12.715, 10.086], [5.943, 7.37, 1.317], [1.405, 5.03, 7.328], [2.228, 12.389, 7.689], [4.64, 3.654, 6.212], [1.959, 0.765, 5.931], [11.51, 4.076, 6.59], [5.778, 10.839, 1.375], [8.524, 6.478, 10.126], [0.195, 6.834, 0.139], [10.483, 8.436, 7.839], [7.992, 3.661, 5.381], [8.925, 6.464, 7.702], [3.663, 7.09, 0.406], [3.789, 6.901, 8.633], [9.581, 9.441, 4.929], [4.275, 0.337, 5.183], [7.782, 11.567, 2.641], [5.561, 12.974, 0.016]], "Ga": [[12.964, 12.998, 12.202], [12.017, 3.258, 13.0], [6.617, 1.695, 2.584], [13.384, 1.019, 1.354], [12.053, 11.955, 3.607], [0.331, 9.942, 5.865], [13.358, 9.984, 9.917], [2.063, 2.75, 11.881], [4.735, 0.69, 10.202], [10.894, 6.159, 10.719]], "Se": [[6.068, 1.382, 8.327], [7.569, 0.772, 0.549], [9.429, 0.579, 10.456], [13.103, 7.206, 2.486], [4.391, 2.21, 12.061], [13.392, 11.44, 7.829], [11.331, 1.704, 7.111], [11.083, 10.999, 1.609], [0.883, 3.157, 0.587], [5.766, 8.196, 9.023], [0.848, 11.069, 3.879], [10.609, 4.629, 0.898], [11.286, 0.965, 13.38], [1.918, 4.933, 10.946], [11.663, 11.134, 11.289], [2.288, 8.802, 6.681], [10.168, 4.328, 4.616], [1.118, 12.57, 0.497]], "Te": [[12.024, 3.779, 10.397], [2.096, 9.446, 11.252], [7.966, 1.132, 4.791], [8.055, 4.008, 10.812], [4.454, 4.831, 10.122], [6.204, 12.09, 11.068], [7.125, 4.268, 2.768], [12.458, 1.101, 3.705], [8.746, 10.141, 9.321], [6.688, 5.171, 0.071], [12.595, 7.535, 9.192], [6.739, 9.188, 13.022], [0.704, 1.038, 10.293], [10.371, 11.806, 5.605], [11.897, 8.073, 5.356], [3.103, 5.613, 2.486], [2.642, 2.692, 7.702], [6.719, 10.98, 4.973], [4.034, 1.235, 2.76], [10.949, 6.954, 13.269], [5.963, 7.001, 5.076], [0.293, 4.259, 5.139]]}}, "structure_relaxed_by_dft": {"cubic_cell_side_angstrom": 13.423, "positions_angstrom": {"As": [[4.187, 11.164, 4.536], [2.305, 8.055, 3.082], [9.812, 2.428, 9.082], [10.574, 12.079, 9.302], [2.977, 9.37, 1.043], [9.59, 9.53, 2.515], [6.831, 8.065, 7.42], [3.555, 5.647, 5.643], [6.03, 4.015, 8.038], [4.018, 10.595, 6.967], [0.922, 8.974, 13.184], [2.666, 12.831, 10.094], [6.431, 7.522, 1.034], [1.092, 4.099, 7.86], [2.311, 12.313, 7.697], [4.722, 3.539, 5.961], [1.53, 0.233, 5.575], [11.35, 4.212, 6.744], [6.253, 10.618, 1.29], [8.491, 6.767, 10.486], [0.696, 6.527, 0.267], [10.192, 8.632, 7.941], [7.884, 3.715, 5.532], [8.779, 6.572, 8.046], [4.189, 7.421, 0.038], [2.509, 6.06, 7.863], [9.84, 9.302, 4.98], [4.005, 0.19, 5.043], [8.09, 11.51, 2.703], [5.474, 12.847, 0.229]], "Ga": [[13.023, 13.064, 12.117], [11.832, 3.138, 13.039], [6.526, 1.79, 2.793], [0.059, 0.939, 1.288], [12.047, 12.112, 3.719], [0.485, 9.803, 5.951], [0.092, 9.906, 9.93], [1.864, 2.917, 11.734], [4.67, 0.917, 10.322], [10.842, 6.227, 10.892]], "Se": [[6.232, 1.739, 8.658], [7.274, 0.937, 0.651], [9.199, 0.376, 10.21], [0.074, 7.411, 2.456], [4.167, 2.504, 12.01], [0.088, 11.34, 7.892], [11.245, 1.772, 7.285], [11.409, 10.865, 1.767], [0.726, 3.155, 0.472], [5.386, 7.774, 9.231], [0.983, 11.388, 4.234], [10.564, 4.65, 0.976], [11.287, 0.814, 13.421], [1.477, 5.069, 10.852], [11.84, 11.1, 11.31], [2.486, 8.816, 6.834], [10.077, 4.423, 4.759], [1.248, 12.559, 0.312]], "Te": [[11.804, 3.795, 10.471], [2.296, 9.152, 10.938], [7.654, 1.139, 5.085], [7.496, 4.391, 10.981], [4.164, 5.347, 9.759], [6.06, 12.248, 11.182], [7.306, 4.301, 2.971], [12.699, 1.234, 3.699], [8.738, 10.235, 9.537], [6.497, 4.949, 0.159], [12.352, 7.613, 9.184], [7.467, 9.278, 12.817], [0.618, 1.091, 10.142], [10.344, 11.745, 5.65], [12.124, 8.015, 5.367], [3.449, 5.902, 2.05], [2.883, 2.265, 7.314], [6.831, 11.175, 5.027], [3.896, 1.37, 2.75], [11.402, 6.837, 13.412], [5.672, 7.139, 5.238], [0.144, 4.506, 5.433]]}}, "run_times": ["a learned potential's quench at 0.5 K/ps in LAMMPS, 4 melts to a run, 4 runs (399 to 400 atoms): 5,647 to 7,575 s each on 4 vCPUs (AMD EPYC).", "a learned potential's quench of 6 small cells in LAMMPS (78 atoms): 193 s on 4 vCPUs (Intel Xeon).", "r²SCAN-D3 relaxation, 6 runs (78 to 82 atoms): 207 to 365 s each on 16 vCPUs (AMD EPYC, Intel Xeon).", "r²SCAN-D3 single point, 6 runs (78 to 82 atoms): 9 to 51 s each on 16 vCPUs (AMD EPYC, Intel Xeon).", "HSE06 single point, 6 runs (78 to 82 atoms): 29 to 51 s each on 16 vCPUs (AMD EPYC, Intel Xeon)."]}